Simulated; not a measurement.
{"property": "nucleation of a metal on a surface: a small cluster, flat against heaped", "metal": "Sn", "atoms": 2, "substrate": "monolayer WSe₂", "series": ["Sn clusters on monolayer WSe₂, by the number of atoms", "Clusters of 2 atoms on monolayer WSe₂, by the metal", "Clusters of 2 Sn atoms, by the substrate"], "slab": "It's one free-standing layer. Its cell has 48 atoms.", "method": "Plane-wave PAW DFT, with a dipole correction, a 2×2 k-mesh and 0.03 eV of Gaussian smearing, from which the energies are extrapolated to none. r²SCAN+rVV10 (cutoff 450 eV) chose the structures. PBEsol (420 eV) and rev-vdW-DF2 (420 eV) relaxed those again wherever they give a value, with no wider search. Each of these has its own lattice constant. HSE06+D3(BJ) (420 eV) gives single points on r²SCAN+rVV10's structures. In the DFT code each final energy had a search for lower electronic states with collinear spins, which doesn't try every magnetic order. There is no spin–orbit, zero-point or thermal term, and no vibrations were calculated. The free atom is in each method's lowest state, which needn't be the real atom's.", "search": "The learned potentials PET-MAD-S v1.6.0 and PET-OMat-S v1.0.0 (with D3) and a third one relaxed 350 random, grown and altered starts, and any that split or came within 4.3 Å of its periodic image was dropped. r²SCAN+rVV10 at 450 eV on a 1×1 k-mesh shifted off Γ began to relax 7 of their low structures, and went on with 5, of which 2 had the full settings. A potential also chose some of the relaxations' steps, but every structure here ends on DFT's own forces (at most 0.06 eV/Å, or 0.08 in the other relaxed methods).", "definitions": "A cluster is heaped if an atom sits on top of others, or stands over 1.2 Å above one and clearly further from the slab, so an upright one counts. Any other is called flat, and can be tilted, puckered or even three-dimensional. Either may be a saddle. One under which a bond of the slab has parted counts apart, as reacted. Reactions, alloying and defects weren't searched for. But for their difference, the energies are of the lower of flat and heaped, and a positive binding is a gain.", "known_errors": "This method missed our own marks against measurements. In r²SCAN+rVV10, dimers' binding on metals had a median error of 47% (0.09 eV; always guessing the measured median gives 34%), too strong in 6 of 14, with the right sign in 10 of 11 changes over 0.1 eV. Lone atoms' binding, nearly all on metals, had a median error of 26% (0.53 eV; always guessing the measured median gives 15%), too strong in 21 of 26, with the right sign in 48 of 62 changes over 0.1 eV. Whether the flat cluster of six is the lower gave the observed wetting in 50 of 59 pairs, and wrongly said 'wets' in 9 and 'does not wet' in 0, while guessing that metals alone are wetted gets 50. No nitride, silica or passivated face was among these. A search of twice the effort from another seed, on 25 random pairs of this sort, ended over 0.1 eV lower for 8 of 129 structures and as much higher for 1 (by at most 1.2 eV, or 11% of that one's binding against free atoms). It found 6 forms that the first hadn't, and missed 3. With a denser mesh (and a metal one layer thicker) or a wider sheet, the binding per atom of 12 clusters of four against free atoms moved by at most 0.09 eV (2%). Heaped less flat moved by at most 0.11 eV (10% of its mean size), but for one case whose new search missed the lowest heap, by 2.0 eV.", "doubts": ["Some of these results are doubtful; see the notes after them."], "energies_eV": {"binding per atom, against lone adatoms": {"r²SCAN+rVV10": 0.82, "PBEsol": 0.99, "rev-vdW-DF2": 0.9, "HSE06+D3(BJ)": 0.85}, "binding of the last atom, against a lone adatom": {"r²SCAN+rVV10": 1.65, "PBEsol": 1.97, "rev-vdW-DF2": 1.8, "HSE06+D3(BJ)": 1.71}, "binding per atom, against free atoms": {"r²SCAN+rVV10": 1.8, "PBEsol": 1.97, "rev-vdW-DF2": 1.88, "HSE06+D3(BJ)": 2.06}}, "agreement_on_the_sign": {"binding per atom, against lone adatoms": "all 4 methods agree"}, "forms_not_found": {"heaped": "Of the heaped structures that r²SCAN+rVV10 followed, 1 became flat."}, "structures_in_r²SCAN+rVV10": {"surface_cell_ang": [[13.2, 0.0], [6.6, 11.43]], "flat": {"shape": "a line", "raised_atoms": 0, "distances_between_neighbours_ang": [2.8], "each_atom's_nearest_in_the_slab_ang": ["Se 2.73", "Se 2.73"], "heights_over_the_clean_slab's_highest_atom_but_H_ang": [2.68, 2.68], "largest_move_of_a_slab_atom_but_H_ang": 0.06, "bader_charge_e": 0.24, "atoms'_Hirshfeld_moments_muB": [0.0, 0.0], "moment_of_the_cell_muB": 0.0, "highest_filled_and_lowest_empty_level_on_the_mesh_from_the_vacuum_eV": [-4.59, -3.76], "binding_within_the_cluster_lifted_off_and_frozen_eV": 2.55, "binding_of_that_frozen_cluster_to_the_slab_eV": 1.06, "distance_to_its_periodic_image_ang": 10.4, "atoms_from_its_middle_ang": ["Sn 1.40 0.00 0.00", "Sn -1.40 0.00 0.00"], "nearest_slab_atoms_ang": ["Se 1.61 -0.14 -2.72", "Se -1.62 -0.14 -2.72"]}}, "states_in_HSE06+D3(BJ)": {"flat": {"moment_of_the_cell_muB": 0.0, "highest_filled_and_lowest_empty_level_on_the_mesh_from_the_vacuum_eV": [-4.62, -3.54]}, "clean slab": {"band_edges_from_the_vacuum_on_a_3x3_mesh_through_Gamma_eV": [-5.48, -3.44]}}, "lone_adatom": {"binding_against_the_free_atom_eV": {"r²SCAN+rVV10": 0.98, "PBEsol": 0.99, "rev-vdW-DF2": 0.98, "HSE06+D3(BJ)": 1.2}, "in_r²SCAN+rVV10": {"each_atom's_nearest_in_the_slab_ang": ["Se 2.69"], "heights_over_the_clean_slab's_highest_atom_but_H_ang": [2.65], "largest_move_of_a_slab_atom_but_H_ang": 0.04, "bader_charge_e": 0.18, "atoms'_Hirshfeld_moments_muB": [1.5], "moment_of_the_cell_muB": 2.0, "highest_filled_and_lowest_empty_level_on_the_mesh_from_the_vacuum_eV": [-4.49, -3.51]}}, "free_atom's_unpaired_electrons": {"r²SCAN+rVV10": 2.0, "PBEsol": 2.0, "rev-vdW-DF2": 2.0, "HSE06+D3(BJ)": 2.0}, "clean_slab_in_r²SCAN+rVV10": {"band_edges_from_the_vacuum_on_a_3x3_mesh_through_Gamma_eV": [-5.35, -3.64]}, "notes_on_the_results": {"doubts": ["The program questioned the state or energy of the free atom in PBEsol (fractionally_occupied_shell) and the free atom in rev-vdW-DF2 (fractionally_occupied_shell)."]}, "run_times": ["relaxations with a learned potential, and not DFT, 5 runs (49 to 50 atoms): 1 to 9 s each on one shared H100.", "search for a cluster's structures on the learned potential PET-MAD-S v1.6.0, 2 runs (49 to 50 atoms): 125 to 308 s each on 8 vCPUs (AMD EPYC).", "search for a cluster's structures on the learned potential PET-OMat-S v1.0.0, 2 runs (49 to 50 atoms): 45 to 241 s each on 8 vCPUs (AMD EPYC, Intel Xeon).", "r²SCAN+rVV10 points of a first look at a cluster, in the DFT code, 6 runs (49 to 50 atoms): 98 to 294 s each on 8 vCPUs (AMD EPYC).", "r²SCAN+rVV10 points of a first look at a cluster (first steps chosen on PET-MAD-S v1.6.0, corrected to them), in the DFT code, 3 runs (49 to 50 atoms): 123 to 184 s each on 8 vCPUs (AMD EPYC).", "r²SCAN+rVV10 points of a first look at a cluster (first steps chosen on PET-OMat-S v1.0.0, corrected to them), in the DFT code, 5 runs (49 to 50 atoms): 120 to 583 s each on 8 vCPUs (AMD EPYC, Intel Xeon).", "r²SCAN+rVV10 points that relax a cluster, in the DFT code, 3 runs (49 to 50 atoms): 141 to 372 s each on 8 vCPUs (AMD EPYC, Intel Xeon).", "r²SCAN+rVV10 points that relax a cluster (first steps chosen on PET-OMat-S v1.0.0, corrected to them), in the DFT code, 3 runs (49 to 50 atoms): 104 to 3,951 s each on 8 vCPUs (AMD EPYC, Intel Xeon).", "r²SCAN+rVV10 points that relax a cluster, with the search for lower states (first steps chosen on PET-OMat-S v1.0.0, corrected to them), in the DFT code (50 atoms): 915 s on 16 vCPUs (Intel Xeon).", "r²SCAN+rVV10 points that relax a cluster, with the search for lower states, in the DFT code, 2 runs (49 to 50 atoms): 215 to 299 s each on 16 vCPUs (AMD EPYC).", "PBEsol points that relax a cluster, with the search for lower states (first steps chosen on PET-OMat-S v1.0.0, corrected to them), in the DFT code (50 atoms): 196 s on 16 vCPUs (Intel Xeon).", "rev-vdW-DF2 points that relax a cluster, with the search for lower states (first steps chosen on PET-OMat-S v1.0.0, corrected to them), in the DFT code (50 atoms): 128 s on 16 vCPUs (AMD EPYC).", "HSE06+D3(BJ) single point of a cluster on its slab, with the search for lower states, in the DFT code, 2 runs (49 to 50 atoms): 720 to 1,694 s each on 32 vCPUs (AMD EPYC 9755, Intel Xeon).", "r²SCAN+rVV10 single points of a cluster lifted off its slab, with the search for lower states, in the DFT code (2 atoms): 87 s on 8 vCPUs (Intel Xeon).", "r²SCAN+rVV10 scan of a sheet's lattice constant in the DFT code (3 atoms): 15 s on 8 vCPUs (AMD EPYC).", "r²SCAN+rVV10 relaxation of a clean slab (48 atoms): 223 s on 16 vCPUs (AMD EPYC).", "test of whether clusters break a slab's bonds, on the learned potential PET-MAD-S v1.6.0 (52 atoms): 88 s on 4 vCPUs (AMD EPYC).", "test of whether clusters break a slab's bonds, on the learned potential PET-OMat-S v1.0.0 (52 atoms): 64 s on 4 vCPUs (AMD EPYC).", "drawing of a cluster's random starts, 14 runs (49 to 54 atoms): 2 to 3 s each on 4 vCPUs (AMD EPYC).", "r²SCAN+rVV10 points that relax a cluster (first steps chosen on PET-MAD-S v1.6.0, corrected to them), in the DFT code (49 atoms): 331 s on 8 vCPUs (AMD EPYC 9755).", "r²SCAN+rVV10 points that relax a cluster, with the search for lower states (first steps chosen on PET-MAD-S v1.6.0, corrected to them), in the DFT code (49 atoms): 692 s on 16 vCPUs (Intel Xeon).", "PBEsol scan of a sheet's lattice constant in the DFT code (3 atoms): 18 s on 8 vCPUs (AMD EPYC).", "PBEsol relaxation of a clean slab, 2 runs (48 atoms): 10 to 51 s each on 16 vCPUs (AMD EPYC).", "PBEsol points that relax a cluster, with the search for lower states, in the DFT code (49 atoms): 217 s on 16 vCPUs (AMD EPYC).", "rev-vdW-DF2 scan of a sheet's lattice constant in the DFT code (3 atoms): 22 s on 8 vCPUs (AMD EPYC).", "rev-vdW-DF2 relaxation of a clean slab, 2 runs (48 atoms): 14 to 85 s each on 16 vCPUs (AMD EPYC).", "rev-vdW-DF2 points that relax a cluster, with the search for lower states, in the DFT code (49 atoms): 264 s on 16 vCPUs (AMD EPYC 9755).", "r²SCAN+rVV10 single point of a clean slab, with the search for lower states, in the DFT code (48 atoms): 201 s on 16 vCPUs (AMD EPYC).", "r²SCAN+rVV10 states of a free atom in the DFT code (1 atoms): 148 s on 8 vCPUs (AMD EPYC).", "r²SCAN+rVV10 single point of a clean slab, for its band edges, in the DFT code (48 atoms): 7 s on one H200.", "PBEsol single point of a clean slab, with the search for lower states, in the DFT code (48 atoms): 54 s on 16 vCPUs (AMD EPYC).", "PBEsol states of a free atom in the DFT code (1 atoms): 70 s on 8 vCPUs (AMD EPYC).", "rev-vdW-DF2 single point of a clean slab, with the search for lower states, in the DFT code (48 atoms): 63 s on 16 vCPUs (AMD EPYC).", "rev-vdW-DF2 states of a free atom in the DFT code (1 atoms): 54 s on 8 vCPUs (AMD EPYC).", "HSE06+D3(BJ) single point of a clean slab, with the search for lower states, in the DFT code (48 atoms): 40 s on one H200.", "HSE06+D3(BJ) states of a free atom in the DFT code (1 atoms): 107 s on 8 vCPUs (AMD EPYC).", "HSE06+D3(BJ) single point of a clean slab, for its band edges, in the DFT code (48 atoms): 12 s on one H200."]}